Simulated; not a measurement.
{"formula": "Mg2Ir12P7", "space_group": "P-6", "property": "plasma frequency and Fermi velocity", "method": {"name": "r²SCAN", "program": "The DFT code and BoltzTraP2 26.3.1", "known_error": "In our tests on 28 metals, its plasma frequencies missed the measured ones by 13% in the median and were mostly too high, most of all in the magnets Fe and FeSn, at 1.7 and 2.6 times the measured."}, "notes": ["BoltzTraP2 interpolated the bands from 612 irreducible k-points. The sums over the Fermi surface are at 300 K, without spin–orbit coupling. The plasma frequency is Drude's, unscreened. All electrons are taken to have one mean free path λ, which isn't calculated. Correlations that make electrons heavier are left out."], "values": {"plasma_frequency_eV": 1.96, "rms_fermi_velocity_1e5_m_per_s": 2.12, "resistivity_times_mean_free_path_1e-16_ohm_m2": 31.3, "lowest_plasma_frequency_eV": 1.5, "highest_plasma_frequency_eV": 2.65, "resistivity_times_mean_free_path_along_best_axis_1e-16_ohm_m2": 18.2, "resistivity_times_mean_free_path_along_worst_axis_1e-16_ohm_m2": 48.9}, "structure": {"cell": {"a": 9.639, "c": 3.764}, "sites": [["Mg", "1a", 0, 0, 0], ["Mg", "1d", "1/3", "2/3", 0.5], ["Ir", "3j", 0.1281, 0.4073, 0], ["Ir", "3j", 0.4006, 0.2236, 0], ["Ir", "3k", 0.0491, 0.7934, 0.5], ["Ir", "3k", 0.5082, 0.0607, 0.5], ["P", "1e", "2/3", "1/3", 0], ["P", "3j", 0.077, 0.6157, 0], ["P", "3k", 0.2573, 0.0472, 0.5]], "relaxed_in": "r²SCAN", "starting_structure": "a guess, made by putting other elements into another crystal's structure, and relaxing or resizing it with learned potentials"}, "ground_state": {"method": "r²SCAN", "program": "dft", "energy_above_hull_meV_per_atom": 54, "magnetic_order": "none"}, "notes_on_the_results": {"notes": ["The plasma frequency is 1.50 eV in the ab plane and 2.65 along c, with a root mean square of 1.96. On their own k-mesh, these sums have 0.47 states per eV and atom at the Fermi level.", "The resistivity times λ is 48.9 × 10⁻¹⁶ Ω m² in the ab plane and 18.2 along c, with a harmonic mean of 31.3."]}, "run_times": {"this_property": ["r²SCAN single point with band energies, 7 runs (21 atoms, 176 k-points): from 17 s (bands at 35 k-points) to 2.3 min (bands at 320 k-points) on 16 vCPUs (Intel Xeon), summing to 9.5 min.", "BoltzTraP2, band interpolation and Boltzmann transport, 4 runs (21 atoms): from 2 s (5 bands, 35 irreducible k-points) to 5 s (6 bands, 612 irreducible k-points) on 4 vCPUs (Intel Xeon), summing to 15 s.", "Together these used 2.5 vCPU-hours."]}}